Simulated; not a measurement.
{"material": "Fm-3m PbSe(100) on 6H SiC(10-10)", "family": "junctions of semiconductors and insulators", "design": {"substrate": "SiC 6H", "film": "PbSe", "fit": 1}, "method": "One abrupt interface between two stoichiometric slabs in vacuum, at 0 K, with the film strained to the substrate. Indices are on the axes of each space group's standard setting. Each crystal was relaxed beforehand in r²SCAN+rVV10 in VASP. The learned potential PET-MAD ranked its faces and endings, and with D3 chose the arrangement, and but for magnetic metals and some other magnets set the film's thinning and inner displacements and each slab's far face, which DFT holds as they are. r²SCAN+rVV10 in our DFT code (PAW, 480 eV, dipole correction) relaxed up to 6 Å on each side of the interface, and the same atoms of each slab alone, for up to three pairs of endings. The values are those of the pair with the highest work of separation less the cost of its two cuts, which is the potential's less what the bare slabs gain in DFT. Band edges are those of the unstrained bulk crystals in HSE06, plus any spin–orbit shift, lined up by the atoms' potentials in each slab's middle, and followed to the interface along any field there. The spin–orbit shifts of PbSe are HSE06's own, on that build. They're how far the whole zone's edges move, against the mean potential, when the coupling is turned on.", "check_against_measurements": {"summary": "The valence offsets were compared with published measurements on 103 pairs, whatever face was measured, and the conduction offsets on 40, many of them derived from measured gaps. They were 0.91 and 0.93 eV off (root mean square). Half of the valence offsets were within 0.38 eV, but 19 missed by over 1 eV, and the worst by 3.9 eV. Sorted afterwards, those with a face that is said to be made neutral by a partly filled plane, or with a warning of a field, did no better than predicting no change, and those with a gap of over 6 eV were about 1.2 eV off. The work and the dipole are unchecked. About a fifth of the library was added after this comparison: most of its magnets, ordered alloys and semimetals, every crystal of over 24 atoms, and those with Pr, Nd or a noble gas.", "properties": {"valence offset": {"bar": "missed, with a mean error in a change of 0.92 eV, against a bar of 0.35 and 1.76 for predicting no change", "least_change_taken_as_resolved": "0.95 eV"}, "conduction offset": {"bar": "missed, with a mean error in a change of 0.70 eV, against a bar of 0.35 and 1.42 for predicting no change", "least_change_taken_as_resolved": "0.95 eV"}}}, "known_limit": "Our DFT code often warns that a k-mesh, which is shifted off Γ, lacks the crystal's symmetry. For 107 bulk crystals with that warning, the HSE06 gaps were within 0.1 eV of VASP's. Its effect on the slabs is untested.", "warnings": ["Nothing tests how far the two crystals would react in time, or whether this interface could be grown. Other faces, endings or oxygen contents can give very different values."], "caution": "Some of these results are doubtful; see the notes after them.", "substrate": {"formula": "SiC", "space_group": "P6_3mc (6H)", "lattice_lengths_A": [3.074, 3.074, 15.086], "face": "(10-10)", "cells_in_the_ending": 1, "outer_planes_before_relaxing": "SiC, Si₂C₂ at 0.9 Å, Si₂C₂ at 1.8 Å, Si₂C₂ at 2.7 Å (the cut goes through a plane of Si₂C₂, and leaves it partly filled, with SiC)", "on_the_relaxed_bare_face": "each element's outermost atom lies at a depth of 0.0 Å for C and 0.0 Å for Si", "hse06_gap_eV": 2.91, "r2scan_rvv10_gap_without_spin_orbit_coupling_eV": 2.36, "spin_orbit_coupling_included": false, "bare_ionisation_energy_eV": 6.38, "bare_electron_affinity_eV": 3.46}, "film": {"formula": "PbSe", "space_group": "Fm-3m", "lattice_lengths_A": [6.145, 6.145, 6.145], "face": "(100)", "cells_in_the_ending": 1, "outer_planes_before_relaxing": "PbSe, PbSe at 3.1 Å", "on_the_relaxed_bare_face": "each element's outermost atom lies at a depth of 0.0 Å for Se and 0.0 Å for Pb", "note": "The lattice lengths are the unstrained crystal's, and the bare levels the strained film's.", "hse06_gap_eV": 0.15, "r2scan_rvv10_gap_without_spin_orbit_coupling_eV": 0.57, "spin_orbit_coupling_included": true, "bare_ionisation_energy_eV": 4.49, "bare_electron_affinity_eV": 4.33}, "fit": "5 cells of PbSe(100) on 2 of SiC(10-10), with [001] along [1-210], in 92.8 Å² and 248 atoms; the film is strained by +0.1% and −1.8% in the plane and +0.5% along its normal", "values": {"valence_offset_eV": null, "conduction_offset_eV": null, "work_of_separation_J_per_m2": null, "shortest_distance_across_A": null, "interface_dipole_eV": null, "alignment": null}, "standard_errors": {}, "definitions": {"valence_offset_eV": "The film's valence edge less the substrate's.", "conduction_offset_eV": "The film's conduction edge less the substrate's.", "work_of_separation_J_per_m2": "The energy to part the interface into two relaxed slabs, with the film still strained.", "shortest_distance_across_A": "The shortest distance between an atom of the substrate and one of the film.", "interface_dipole_eV": "How far joining raises the film's levels against the substrate's, from where a common vacuum level puts them."}, "search": ["SiC ends, before relaxing and in one cell of its face, in SiC, Si₂C₂ at 0.9 Å, Si₂C₂ at 1.8 Å, Si₂C₂ at 2.7 Å (the cut goes through a plane of Si₂C₂, and leaves it partly filled, with SiC)", "PbSe ends, before relaxing and in one cell of its face, in PbSe, PbSe at 3.1 Å"], "other_endings": null, "bonding": null, "structure": {"cell_A": [[-6.149, 0.0, 0.0], [-3.074, -15.086, 0.0], [0.0, 0.0, 56.0]], "symbols": "Si C Si Si C C Si Si C C Si Si C C Si Si C C Si Si C C Si Si C C Si Si C C Si Si C C Si Si C C Si Si C C Si Si C C Si Si C C Si Si C C Si Si C C Si Si C C Si Si C C Si Si C C Si Si C C Si Si C C Si Si C C Si C Si C Si Si C C Si Si C C Si Si C C Si Si C C Si Si C C Si Si C C Si Si C C Si Si C C Si Si C C Si Si C C Si Si C C Si Si C C Si Si C C Si Si C C Si Si C C Si Si C C Si Si C C Si Si C C Si Si C C Si Si C C Si C Pb Se Pb Se Pb Se Pb Se Pb Se Pb Se Pb Se Pb Se Pb Se Pb Se Pb Se Pb Se Pb Se Pb Se Pb Se Pb Se Pb Se Pb Se Pb Se Pb Se Pb Se Pb Se Pb Se Pb Se Pb Se Pb Se Pb Se Pb Se Pb Se Pb Se Pb Se Pb Se Pb Se Pb Se Pb Se Pb Se Pb Se Pb Se Pb Se Pb Se", "substrate_atoms": 168, "positions_from_the_learned_potential_A": [[-4.61, -14.98, 6.95], [-4.61, -13.27, 6.88], [-3.08, -2.6, 7.63], [-3.07, -12.53, 7.53], [-3.07, -0.74, 7.54], [-3.08, -10.74, 7.76], [-4.61, -9.98, 8.37], [-4.61, -5.05, 8.65], [-4.61, -8.18, 8.63], [-4.61, -3.19, 8.51], [-6.15, -15.06, 9.42], [-6.15, -7.59, 9.34], [-6.15, -5.67, 9.42], [-6.15, -13.21, 9.41], [-4.61, -2.52, 10.3], [-4.61, -12.55, 10.26], [-4.61, -0.65, 10.26], [-4.61, -10.68, 10.29], [-6.15, -10.06, 11.15], [-6.15, -5.04, 11.21], [-6.15, -8.16, 11.19], [-6.15, -3.15, 11.17], [-4.61, -15.07, 12.06], [-4.61, -7.57, 12.05], [-4.61, -5.65, 12.06], [-4.61, -13.19, 12.06], [-3.07, -2.51, 12.95], [-3.07, -12.57, 12.95], [-3.07, -0.63, 12.95], [-3.07, -10.68, 12.95], [-4.61, -10.05, 13.83], [-4.61, -5.02, 13.83], [-4.61, -8.17, 13.83], [-4.61, -3.14, 13.83], [-6.15, -15.08, 14.72], [-6.15, -7.54, 14.72], [-6.15, -5.65, 14.72], [-6.15, -13.19, 14.72], [-4.61, -2.51, 15.61], [-4.61, -12.57, 15.61], [-4.61, -0.63, 15.61], [-4.61, -10.68, 15.61], [-6.15, -10.05, 16.49], [-6.15, -5.02, 16.49], [-6.15, -8.17, 16.49], [-6.15, -3.14, 16.49], [-4.61, -15.08, 17.38], [-4.61, -7.54, 17.38], [-4.61, -5.65, 17.38], [-4.61, -13.19, 17.38], [-3.07, -2.51, 18.27], [-3.07, -12.57, 18.27], [-3.07, -0.63, 18.27], [-3.07, -10.68, 18.27], [-4.61, -10.05, 19.16], [-4.61, -5.02, 19.16], [-4.61, -8.17, 19.16], [-4.61, -3.14, 19.16], [-3.08, -0.0, 20.05], [-6.15, -7.54, 20.04], [-6.15, -5.66, 20.03], [-6.15, -13.19, 20.04], [-4.6, -2.51, 20.94], [-4.61, -12.57, 20.92], [-4.6, -0.62, 20.92], [-4.6, -10.68, 20.94], [-6.14, -10.05, 21.82], [-6.15, -5.02, 21.8], [-6.15, -8.17, 21.83], [-6.15, -3.16, 21.74], [-1.54, -0.03, 22.74], [-4.62, -7.52, 22.71], [-4.62, -5.65, 22.69], [-4.62, -13.19, 22.69], [-3.08, -2.45, 23.75], [-3.1, -12.6, 23.58], [-3.08, -0.59, 23.6], [-3.05, -10.71, 23.63], [-4.57, -10.06, 24.54], [-4.6, -4.92, 24.47], [-4.61, -8.16, 24.51], [-4.66, -3.11, 24.44], [-6.16, -7.5, 25.34], [-6.15, -5.63, 25.32], [-7.69, -14.98, 6.95], [-7.68, -13.27, 6.88], [-6.15, -2.6, 7.63], [-6.15, -12.53, 7.53], [-6.15, -0.74, 7.54], [-6.15, -10.74, 7.76], [-7.69, -9.98, 8.37], [-1.54, -5.05, 8.65], [-7.69, -8.18, 8.63], [-1.54, -3.19, 8.51], [-3.07, -15.06, 9.42], [-3.08, -7.59, 9.34], [-3.08, -5.67, 9.42], [-3.07, -13.21, 9.41], [-1.54, -2.52, 10.3], [-7.68, -12.55, 10.26], [-1.54, -0.65, 10.26], [-7.68, -10.68, 10.29], [-3.07, -10.06, 11.15], [-3.08, -5.04, 11.21], [-3.08, -8.16, 11.19], [-3.07, -3.15, 11.17], [-7.69, -15.07, 12.06], [-7.69, -7.57, 12.05], [-1.54, -5.65, 12.06], [-7.69, -13.19, 12.06], [-6.15, -2.51, 12.95], [-6.15, -12.57, 12.95], [-6.15, -0.63, 12.95], [-6.15, -10.68, 12.95], [-7.69, -10.05, 13.83], [-1.54, -5.02, 13.83], [-7.69, -8.17, 13.83], [-1.54, -3.14, 13.83], [-3.07, -15.08, 14.72], [-3.07, -7.54, 14.72], [-3.07, -5.65, 14.72], [-3.07, -13.19, 14.72], [-1.54, -2.51, 15.61], [-7.69, -12.57, 15.61], [-1.54, -0.63, 15.61], [-7.69, -10.68, 15.61], [-3.07, -10.05, 16.49], [-3.07, -5.02, 16.49], [-3.07, -8.17, 16.49], [-3.07, -3.14, 16.49], [-7.69, -15.08, 17.38], [-1.54, -7.54, 17.38], [-1.54, -5.65, 17.38], [-7.69, -13.19, 17.38], [-6.15, -2.51, 18.27], [-6.15, -12.57, 18.27], [-6.15, -0.63, 18.27], [-6.15, -10.68, 18.27], [-7.69, -10.05, 19.16], [-1.54, -5.02, 19.16], [-7.69, -8.17, 19.16], [-1.54, -3.14, 19.16], [-6.15, -0.01, 20.06], [-3.08, -7.53, 20.05], [-3.08, -5.65, 20.05], [-3.08, -13.19, 20.04], [-1.55, -2.51, 20.94], [-7.69, -12.57, 20.93], [-1.55, -0.62, 20.92], [-7.68, -10.68, 20.94], [-3.07, -10.06, 21.83], [-3.08, -4.99, 21.83], [-3.08, -8.18, 21.83], [-3.08, -3.12, 21.85], [-4.62, -0.03, 22.74], [-1.54, -7.52, 22.71], [-1.53, -5.65, 22.7], [-7.7, -13.19, 22.72], [-6.15, -2.5, 23.52], [-6.15, -12.55, 23.53], [-6.15, -0.67, 23.45], [-6.12, -10.67, 23.61], [-7.66, -10.05, 24.47], [-1.55, -4.92, 24.47], [-7.71, -8.17, 24.51], [-1.49, -3.11, 24.44], [-3.09, -7.41, 25.35], [-3.08, -5.58, 25.28], [-3.04, -12.93, 49.08], [-6.1, -12.93, 49.12], [-6.1, -12.93, 46.22], [-3.02, -12.93, 46.19], [-3.03, -12.93, 43.0], [-6.1, -12.93, 43.0], [-6.1, -12.93, 39.91], [-3.03, -12.93, 39.91], [-3.03, -12.93, 36.83], [-6.1, -12.93, 36.83], [-6.1, -12.93, 33.74], [-3.03, -12.93, 33.74], [-3.12, -13.01, 30.75], [-6.07, -12.93, 30.74], [-6.25, -14.51, 25.7], [-3.33, -13.55, 25.7], [-3.04, -0.86, 49.08], [-6.1, -0.86, 49.12], [-6.1, -0.86, 46.22], [-3.02, -0.87, 46.19], [-3.03, -0.86, 43.0], [-6.1, -0.86, 43.0], [-6.1, -0.86, 39.91], [-3.03, -0.86, 39.91], [-3.03, -0.86, 36.83], [-6.1, -0.86, 36.83], [-6.1, -0.86, 33.74], [-3.03, -0.86, 33.74], [-3.06, -0.95, 30.3], [-6.12, -0.86, 30.75], [-6.18, -2.13, 26.34], [-3.06, -1.69, 27.55], [-3.04, -6.89, 49.08], [-6.1, -6.9, 49.12], [-6.1, -6.9, 46.22], [-3.02, -6.9, 46.19], [-3.03, -6.89, 43.0], [-6.1, -6.89, 43.0], [-6.1, -6.89, 39.91], [-3.03, -6.89, 39.91], [-3.03, -6.89, 36.83], [-6.1, -6.89, 36.83], [-6.1, -6.89, 33.74], [-3.03, -6.89, 33.74], [-3.09, -6.95, 30.76], [-6.07, -6.84, 30.83], [-6.52, -8.47, 27.87], [-3.2, -7.96, 27.61], [-6.11, -3.88, 49.08], [-3.03, -3.88, 49.12], [-3.03, -3.88, 46.22], [-6.1, -3.88, 46.19], [-6.1, -3.88, 43.0], [-3.03, -3.88, 43.0], [-3.03, -3.88, 39.91], [-6.1, -3.88, 39.91], [-6.1, -3.88, 36.83], [-3.03, -3.88, 36.83], [-3.03, -3.88, 33.74], [-6.1, -3.88, 33.74], [-6.13, -3.85, 30.79], [-3.01, -3.89, 30.87], [-3.09, -4.65, 27.5], [-6.16, -4.99, 27.22], [-6.11, -9.91, 49.08], [-3.03, -9.92, 49.12], [-3.03, -9.91, 46.22], [-6.1, -9.92, 46.19], [-6.1, -9.91, 43.0], [-3.03, -9.91, 43.0], [-3.03, -9.91, 39.91], [-6.1, -9.91, 39.91], [-6.1, -9.91, 36.83], [-3.03, -9.91, 36.83], [-3.03, -9.91, 33.74], [-6.1, -9.91, 33.74], [-6.14, -10.01, 30.77], [-2.97, -9.92, 30.82], [-4.08, -11.14, 27.12], [-7.41, -10.91, 26.6]], "relaxed_positions_A": [[-4.61, -14.98, 6.95], [-4.61, -13.27, 6.88], [-3.08, -2.6, 7.63], [-3.07, -12.53, 7.53], [-3.07, -0.74, 7.54], [-3.08, -10.74, 7.76], [-4.61, -9.98, 8.37], [-4.61, -5.05, 8.65], [-4.61, -8.18, 8.63], [-4.61, -3.19, 8.51], [-6.15, -15.06, 9.42], [-6.15, -7.59, 9.34], [-6.15, -5.67, 9.42], [-6.15, -13.21, 9.41], [-4.61, -2.52, 10.3], [-4.61, -12.55, 10.26], [-4.61, -0.65, 10.26], [-4.61, -10.68, 10.29], [-6.15, -10.06, 11.15], [-6.15, -5.04, 11.21], [-6.15, -8.16, 11.19], [-6.15, -3.15, 11.17], [-4.61, -15.07, 12.06], [-4.61, -7.57, 12.05], [-4.61, -5.65, 12.06], [-4.61, -13.19, 12.06], [-3.07, -2.51, 12.95], [-3.07, -12.57, 12.95], [-3.07, -0.63, 12.95], [-3.07, -10.68, 12.95], [-4.61, -10.05, 13.83], [-4.61, -5.02, 13.83], [-4.61, -8.17, 13.83], [-4.61, -3.14, 13.83], [-6.15, -15.08, 14.72], [-6.15, -7.54, 14.72], [-6.15, -5.65, 14.72], [-6.15, -13.19, 14.72], [-4.61, -2.51, 15.61], [-4.61, -12.57, 15.61], [-4.61, -0.63, 15.61], [-4.61, -10.68, 15.61], [-6.15, -10.05, 16.49], [-6.15, -5.02, 16.49], [-6.15, -8.17, 16.49], [-6.15, -3.14, 16.49], [-4.61, -15.08, 17.38], [-4.61, -7.54, 17.38], [-4.61, -5.65, 17.38], [-4.61, -13.19, 17.38], [-3.07, -2.51, 18.27], [-3.07, -12.57, 18.27], [-3.07, -0.63, 18.27], [-3.07, -10.68, 18.27], [-4.61, -10.05, 19.16], [-4.61, -5.02, 19.16], [-4.61, -8.17, 19.16], [-4.61, -3.14, 19.16], [-3.08, -0.0, 20.04], [-6.15, -7.54, 20.05], [-6.15, -5.65, 20.03], [-6.15, -13.19, 20.04], [-4.6, -2.52, 20.95], [-4.61, -12.56, 20.91], [-4.61, -0.62, 20.91], [-4.6, -10.68, 20.94], [-6.14, -10.05, 21.82], [-6.15, -5.03, 21.81], [-6.15, -8.18, 21.84], [-6.15, -3.15, 21.77], [-1.57, -0.02, 22.72], [-4.61, -7.53, 22.73], [-4.63, -5.65, 22.7], [-4.62, -13.19, 22.7], [-3.08, -2.47, 23.75], [-3.08, -12.59, 23.58], [-3.08, -0.61, 23.6], [-3.05, -10.71, 23.63], [-4.56, -10.07, 24.58], [-4.61, -4.95, 24.48], [-4.61, -8.17, 24.53], [-4.66, -3.11, 24.48], [-6.16, -7.52, 25.37], [-6.15, -5.64, 25.33], [-7.69, -14.98, 6.95], [-7.68, -13.27, 6.88], [-6.15, -2.6, 7.63], [-6.15, -12.53, 7.53], [-6.15, -0.74, 7.54], [-6.15, -10.74, 7.76], [-7.69, -9.98, 8.37], [-1.54, -5.05, 8.65], [-7.69, -8.18, 8.63], [-1.54, -3.19, 8.51], [-3.07, -15.06, 9.42], [-3.08, -7.59, 9.34], [-3.08, -5.67, 9.42], [-3.07, -13.21, 9.41], [-1.54, -2.52, 10.3], [-7.68, -12.55, 10.26], [-1.54, -0.65, 10.26], [-7.68, -10.68, 10.29], [-3.07, -10.06, 11.15], [-3.08, -5.04, 11.21], [-3.08, -8.16, 11.19], [-3.07, -3.15, 11.17], [-7.69, -15.07, 12.06], [-7.69, -7.57, 12.05], [-1.54, -5.65, 12.06], [-7.69, -13.19, 12.06], [-6.15, -2.51, 12.95], [-6.15, -12.57, 12.95], [-6.15, -0.63, 12.95], [-6.15, -10.68, 12.95], [-7.69, -10.05, 13.83], [-1.54, -5.02, 13.83], [-7.69, -8.17, 13.83], [-1.54, -3.14, 13.83], [-3.07, -15.08, 14.72], [-3.07, -7.54, 14.72], [-3.07, -5.65, 14.72], [-3.07, -13.19, 14.72], [-1.54, -2.51, 15.61], [-7.69, -12.57, 15.61], [-1.54, -0.63, 15.61], [-7.69, -10.68, 15.61], [-3.07, -10.05, 16.49], [-3.07, -5.02, 16.49], [-3.07, -8.17, 16.49], [-3.07, -3.14, 16.49], [-7.69, -15.08, 17.38], [-1.54, -7.54, 17.38], [-1.54, -5.65, 17.38], [-7.69, -13.19, 17.38], [-6.15, -2.51, 18.27], [-6.15, -12.57, 18.27], [-6.15, -0.63, 18.27], [-6.15, -10.68, 18.27], [-7.69, -10.05, 19.16], [-1.54, -5.02, 19.16], [-7.69, -8.17, 19.16], [-1.54, -3.14, 19.16], [-6.15, -0.01, 20.05], [-3.08, -7.53, 20.05], [-3.07, -5.64, 20.05], [-3.07, -13.19, 20.05], [-1.55, -2.52, 20.95], [-7.69, -12.56, 20.92], [-1.55, -0.62, 20.92], [-7.68, -10.68, 20.94], [-3.07, -10.06, 21.84], [-3.08, -5.0, 21.84], [-3.08, -8.18, 21.83], [-3.08, -3.12, 21.87], [-4.59, -0.02, 22.72], [-1.55, -7.53, 22.72], [-1.53, -5.65, 22.7], [-7.69, -13.2, 22.71], [-6.15, -2.54, 23.57], [-6.15, -12.51, 23.47], [-6.15, -0.68, 23.39], [-6.12, -10.68, 23.64], [-7.67, -10.05, 24.5], [-1.55, -4.95, 24.48], [-7.71, -8.18, 24.52], [-1.49, -3.11, 24.48], [-3.09, -7.43, 25.36], [-3.08, -5.6, 25.27], [-3.05, -12.93, 49.06], [-6.12, -12.93, 49.09], [-6.11, -12.93, 46.19], [-3.04, -12.93, 46.17], [-3.04, -12.92, 42.98], [-6.12, -12.92, 42.98], [-6.12, -12.92, 39.89], [-3.04, -12.92, 39.89], [-3.04, -12.92, 36.8], [-6.12, -12.92, 36.8], [-6.12, -12.92, 33.72], [-3.04, -12.92, 33.72], [-3.04, -12.95, 30.75], [-6.13, -12.93, 30.69], [-6.15, -14.39, 25.59], [-3.19, -13.66, 25.65], [-3.05, -0.86, 49.06], [-6.12, -0.86, 49.09], [-6.11, -0.86, 46.19], [-3.04, -0.86, 46.17], [-3.04, -0.85, 42.98], [-6.12, -0.85, 42.98], [-6.12, -0.85, 39.89], [-3.04, -0.85, 39.89], [-3.04, -0.85, 36.8], [-6.12, -0.85, 36.8], [-6.12, -0.85, 33.72], [-3.04, -0.85, 33.72], [-3.06, -0.8, 30.48], [-6.12, -0.85, 30.71], [-6.17, -2.21, 26.41], [-3.08, -1.15, 27.5], [-3.05, -6.89, 49.06], [-6.12, -6.9, 49.09], [-6.11, -6.89, 46.19], [-3.04, -6.9, 46.17], [-3.04, -6.89, 42.98], [-6.12, -6.89, 42.98], [-6.12, -6.89, 39.89], [-3.04, -6.89, 39.89], [-3.04, -6.89, 36.8], [-6.12, -6.89, 36.8], [-6.12, -6.89, 33.72], [-3.04, -6.89, 33.72], [-3.07, -6.91, 30.78], [-6.12, -6.86, 30.79], [-6.52, -8.45, 27.91], [-3.19, -7.91, 27.64], [-6.12, -3.87, 49.06], [-3.04, -3.88, 49.09], [-3.04, -3.88, 46.19], [-6.11, -3.88, 46.17], [-6.12, -3.87, 42.98], [-3.04, -3.87, 42.98], [-3.04, -3.87, 39.89], [-6.12, -3.87, 39.89], [-6.12, -3.87, 36.8], [-3.04, -3.87, 36.8], [-3.04, -3.87, 33.72], [-6.12, -3.87, 33.72], [-6.13, -3.83, 30.78], [-3.04, -3.88, 30.78], [-3.1, -4.51, 27.37], [-6.17, -4.99, 27.23], [-6.12, -9.91, 49.06], [-3.04, -9.91, 49.09], [-3.04, -9.91, 46.19], [-6.11, -9.91, 46.17], [-6.12, -9.91, 42.98], [-3.04, -9.91, 42.98], [-3.04, -9.91, 39.89], [-6.12, -9.91, 39.89], [-6.12, -9.91, 36.8], [-3.04, -9.91, 36.8], [-3.04, -9.91, 33.72], [-6.12, -9.91, 33.72], [-6.12, -9.97, 30.77], [-3.02, -9.92, 30.78], [-4.11, -11.15, 27.15], [-7.45, -10.91, 26.64]], "largest_force_eV_per_A": 0.054}, "notes_on_the_results": {"warnings": ["The slab of SiC carries a field. The values are less sure for that.", "Alone, the slab of SiC has states deep in its gap, as a face that isn't fully reconstructed does. Its bare levels, the dipole and the work may therefore be far from a real surface's, and so may the line-up where the crystals hardly bond.", "Spin–orbit coupling may close or invert PbSe's gap, so its edges may be out by a few tenths of an eV.", "The joined cell has next to no gap in r²SCAN, so the offsets depend on how the states there are filled.", "The joined cell has rearranged, moving an atom of Pb in PbSe by 2.4 Å, and another search could end elsewhere.", "The comparison with measurements had no search of the whole zone, and took every spin–orbit shift from r²SCAN, so it doesn't test how the edges of PbSe are found here."], "why_null": "Values of work_of_separation_J_per_m2, interface_dipole_eV, other_endings, valence_offset_eV, conduction_offset_eV, shortest_distance_across_A, alignment and bonding that aren't known to be sound are left out."}, "run_times": ["structure search with the learned potential PET-MAD and D3 (248 atoms): 870 s on 16 vCPUs (AMD EPYC).", "r²SCAN+rVV10 potentials and edges of a bulk crystal in our DFT code, 2 runs (2 to 12 atoms): 4 to 10 s each on 16 vCPUs (AMD EPYC).", "HSE06 band edges of a bulk crystal in our DFT code, 2 runs (2 to 12 atoms): 6 to 13 s each on 16 vCPUs (AMD EPYC, Intel Xeon).", "r²SCAN+rVV10 relaxation of a slab in our DFT code, 5 runs (80 to 248 atoms): 195 to 3,841 s each on 16 vCPUs (AMD EPYC, Intel Xeon).", "r²SCAN+rVV10 single point of a slab in our DFT code, 5 runs (80 to 248 atoms): 62 to 537 s each on 16 vCPUs (AMD EPYC, Intel Xeon).", "HSE06 band edges of SiC, at listed points and over the zone, in our DFT code (12 atoms): 10 s on 16 vCPUs (AMD EPYC).", "HSE06 band edges of PbSe, at listed points and over the zone, in our DFT code (2 atoms): 9 s on 16 vCPUs (Intel Xeon).", "HSE06 band edges of PbSe over the zone, without and with spin–orbit coupling, each started from r²SCAN, in our DFT code (2 atoms): 41 s on 16 vCPUs (Intel Xeon)."]}